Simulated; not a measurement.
{"formula": "Sr3AlN3", "space_group": "P2_1/c", "property": "elastic stiffness", "method": {"name": "r²SCAN, from the stresses under strains of about 1% with the atoms relaxed, at 0 K", "program": "dft", "known_error": "In our tests of r²SCAN on semiconductors and insulators without moments, the bulk modulus was typically 6% from the measured one (167 crystals), and the shear modulus 4%, mostly too high (57)."}, "notes": ["The constants are the independent ones, in Voigt's notation, with x along a and y in the plane of a and b.", "The first three moduli are a polycrystal's, as Hill's means of Reuss's and Voigt's bounds, and they give the sound speeds and the Debye temperature. The hydrostatic bulk modulus is a single crystal's, in the limit of zero pressure. The minimum conductivity is Cahill's estimate of what vibrations alone would carry in the same solid fully disordered, at high temperature, and isn't the crystal's.", "An elastically stable crystal can still have unstable vibrations.", "The remaining notes are on the crystal's structure and ground state.", "The gap in r²SCAN is typically 20 to 30% too narrow, by our tests."], "caution": "The crystal's structure or ground state is in some doubt; see the notes after the results.", "values": {"bulk_modulus_GPa": 86.1, "shear_modulus_GPa": 40.8, "young_modulus_GPa": 106, "poisson_ratio": 0.3, "elastically_stable": true, "elastic_constants_GPa": {"C11": 136, "C12": 54.3, "C13": 72.4, "C22": 135, "C23": 53.3, "C33": 149, "C44": 54.4, "C55": 52.6, "C66": 27.1, "C15": 11.4, "C25": 3.7, "C35": 1.7, "C46": 8.1}, "density_g_per_cm3": 4.63, "hydrostatic_bulk_modulus_GPa": 85.4, "bulk_modulus_bounds_GPa": [85.4, 86.7], "shear_modulus_bounds_GPa": [38.8, 42.8], "universal_anisotropy_index": 0.53, "bulk_over_shear_modulus": 2.11, "young_moduli_along_x_y_z_GPa": [92.0, 108, 105], "linear_compressibilities_along_x_y_z_per_TPa": [3.94, 4.59, 3.18], "longitudinal_sound_speed_km_per_s": 5.51, "transverse_sound_speed_km_per_s": 2.97, "mean_sound_speed_km_per_s": 3.32, "debye_temperature_K": 384, "minimum_lattice_thermal_conductivity_W_per_m_K": 0.96}, "structure": {"cell": {"a": 7.284, "b": 6.427, "c": 10.209, "beta": 94.16}, "sites": [["Sr", "4e", 0.0583, 0.141, 0.1512], ["Sr", "4e", 0.3567, 0.7028, 0.7998], ["Sr", "4e", 0.362, 0.1996, 0.9299], ["Al", "4e", 0.1551, 0.5854, 0.0605], ["N", "4e", 0.1, 0.0426, 0.3908], ["N", "4e", 0.2505, 0.6384, 0.5333], ["N", "4e", 0.3224, 0.0661, 0.6784]], "relaxed_in": "r²SCAN", "starting_structure": "a guess, made by putting other elements into another crystal's structure, and relaxing or resizing it with learned potentials"}, "ground_state": {"method": "r²SCAN", "program": "dft", "energy_above_hull_meV_per_atom": 14, "magnetic_order": "none"}, "notes_on_the_results": {"notes": ["The remaining notes are on the crystal's structure and ground state.", "Learned potentials relaxed some other structures of this formula and put them higher, and DFT didn't calculate them, so one may still be lower."]}, "run_times": {"this_property": ["r²SCAN relaxation in a fixed cell for the elastic constants, 9 runs (28 atoms, 36 k-points): from 13 s (3 steps) to 23 s (5 steps) on 16 vCPUs (AMD EPYC), summing to 2.9 min."]}}